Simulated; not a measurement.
{"reaction": "IrCl(CO)3 + (CH3)2NNH2 → Ir(CH3N(CH3)NH)(CO)3 + HCl", "what": "Protolysis in the gas: the CH3N(CH3)NH of (CH3)2NNH2 takes the place of Cl on Ir, and that leaves with its H.", "about": "One reaction of two uncharged molecules in the gas. The first is a precursor for atomic layer or chemical vapour deposition, a fragment of one or the product of its earlier exchanges, and the other a co-reactant, etchant, by-product or radical that it may meet. Such reactions run where doses overlap, and are only analogues of those on a surface. The reaction was listed by rule, so the same pair may react faster in another way, and its molecules may never have been made. Each is taken as a monomer, though some, such as BH3 and many of Al's, dimerise. Formulas show which atoms are joined, and no multiple bonds.", "method": {"program": "PySCF 2.15.1, in Gaussian basis sets with density fitting. Elements beyond Kr have scalar-relativistic core potentials, and lighter ones no relativity.", "search": "The learned potential OrbMol-v2 searched each molecule's shapes, conformers and spins. It sought the path from random guesses with the bonds half made, and by drawing the free molecules together, and followed each saddle down on both sides. Isomers of one complex are taken to interconvert freely.", "structures": "The lowest few forms of each molecule and the lowest path's saddles were relaxed in ωB97X-D3(BJ), in def2-TZVP with def2-SVP on C and H. So were that path's intermediates, and the reactants' complex and the deepest one where the potential binds them by over 34 kJ/mol, in one whole spin. That functional also gave the harmonic vibrations (by finite differences), the dipoles, the Mayer bond orders and the Hirshfeld charges, whose free atoms are spherical, spin-restricted Hartree–Fock ones.", "energies": "Single points on those structures in def2-TZVPD, with no counterpoise correction. ωB97M-V is the main method, and each molecule has the spin that is lowest in it. Open shells are unrestricted, and so is a singlet saddle, pair's complex or molecule with a partly filled d shell, where ωB97X-D3(BJ) finds that lower. Those states were tested for stability only in that functional, from which the others start. The d⁰ molecules of Cr, Ru and Os were tested too, unless a doubt says otherwise, but are taken as open shells only where all four functionals prefer that by 8 kJ/mol or more, since exact exchange favours it. Other singlet molecules are restricted and untested. r²SCAN has no exact exchange, and usually puts barriers too low. Spin–orbit coupling is left out, but for the levels of free O, OH and halogen atoms, which are from separate first-order PBE0 runs in our DFT code.", "thermal_terms": "Ideal gases at 1 bar, of rigid rotors with unscaled harmonic vibrations, each in one conformer. The entropy of modes under about 100 cm⁻¹ is damped by Grimme's formula. All the methods share these terms.", "rates": "Transition-state theory from the free reactants over each saddle, with Eckart's tunnelling. That is in series with their meeting, as hard spheres 5 Å across, and with the products' parting, by detailed balance with such a meeting (or for a single product, with its falling apart at kT/h). They're forward rates, in the limit of high pressure, with any complex in a steady state. An error of 10 kJ/mol changes one eightfold at 300 °C. The shared entropies' error can be tenfold too, and isn't in the spread."}, "known_errors": ["Against measurements on small molecules, ωB97M-V missed three of our five marks. Its reaction enthalpies are off by 7 kJ/mol on average (8%) in 27 cases with no transition metal, which passed, and by 20 (24%) in 14 with one, which missed. Its 16 rates of abstraction are off threefold on average, which passed. Its 12 other rates are off twentyfold, and their changes between like cases by 106%, which missed. The worst are its only two of transition metals: Ti(NMe2)4 with NH3 is ten million times too slow, for no known reason, and Fe(CO)4 with H2, which changes spin, 20,000 times too fast. Its 20 activation energies are off by 7 kJ/mol (42%), which missed. In that order CCSD(T), which lacks that Ti case, is off by 6%, 16%, elevenfold, eightfold and 21%. Four more cases have no calculated rate. Nearly all the rates are of silanes and germanes, and none is of Mo, W, Ru, Rh or Ir, nor of an exchange between centres, a silylation, an addition to an oxo or a transfer of O.", "In 47 random cases with a rate, most of them small, a separate search from other random starts gave one over ten times higher in 1 (2%), by 300,000 times, and over ten times lower in 2.", "DFT refines only the potential's lowest saddle for a stage, unless that fails. "], "molecules": {"IrCl(CO)3": {"spin": "singlet", "reacting_bonds": ["Ir–Cl 2.33 Å, order 0.75"], "charges_e": ["Ir -0.00"], "dipole_D": 2.78, "symmetry_number": 2}, "(CH3)2NNH2": {"spin": "singlet", "reacting_bonds": ["H–N 1.01 Å, order 0.99"], "dipole_D": 1.7, "symmetry_number": 1}, "Ir(CH3N(CH3)NH)(CO)3": {"spin": "singlet", "reacting_bonds": ["Ir–N 1.97 Å, order 0.81"], "charges_e": ["Ir +0.01"], "dipole_D": 1.92, "symmetry_number": 1}, "HCl": {"spin": "singlet", "reacting_bonds": ["H–Cl 1.28 Å, order 0.99"], "dipole_D": 1.26, "symmetry_number": 1}}, "reaction_enthalpy_at_298_K_kJ_mol": {"ωB97M-V": 77.1, "PW6B95-D3(BJ)": 76.2, "PBE0-D3(BJ)": 71.0, "r²SCAN-D4": 61.9, "range": "15.2 kJ/mol, 21% of their mean size", "signs": "agree"}, "of_which_zero_point_kJ_mol": -13.0, "reaction_entropy_at_298_K_J_mol_K": -30.2, "ωB97M-V_reaction_free_energy_at_1_bar_kJ_mol": {"100 °C": 88.8, "200 °C": 92.5, "300 °C": 96.0, "400 °C": 99.5}, "paths": [{"whole_spin": "singlet", "tries": 64, "path": "The lowest found. A lower one may exist.", "stages": [{"no_barrier": "On the potential the free products can fall together into the reactants' complex with no barrier. ωB97X-D3(BJ) single points at 21 places on that approach, from +4 to -126 kJ/mol over those molecules in their lowest spins, show none over 4 kJ/mol, though one between two of them wouldn't show, and that functional and basis tend to bind more than ωB97M-V does."}], "lowest_complexes_found": [{"what": "the reactants' complex", "enthalpy_over_the_free_reactants_at_298_K_kJ_mol": {"ωB97M-V": -37.8, "PW6B95-D3(BJ)": -28.8, "PBE0-D3(BJ)": -39.2, "r²SCAN-D4": -47.1, "range": "18.3 kJ/mol, 48% of their mean size", "signs": "agree"}, "entropy_at_298_K_J_mol_K": -180.4, "parting": ["Ir–Cl 2.38 Å, order 0.66", "H–N 1.02 Å, order 0.97"], "forming": ["Ir–N 2.43 Å, order 0.12", "H–Cl 2.41 Å, order 0.07"], "charge_on_the_first_reactants_atoms_e": -0.13}]}], "rates": {"no_saddle": "The methods enter only by the reaction's free energy, so their agreement says nothing of the rate's error.", "°C": [100, 200, 300, 400], "log10_rate_constant_cm3_per_molecule_and_s": {"ωB97M-V": [-21.9, -19.6, -18.1, -17.0], "PW6B95-D3(BJ)": [-21.7, -19.5, -18.0, -16.9], "PBE0-D3(BJ)": [-21.0, -18.9, -17.5, -16.5], "r²SCAN-D4": [-19.7, -17.9, -16.7, -15.8], "range": [2.2, 1.7, 1.4, 1.2]}, "ωB97M-V_log10_chance_per_collision": [-12.3, -10.1, -8.7, -7.6], "ωB97M-V_limited_at_300_°C_by": "the products' parting, so this is only a ceiling, and the need to line up can make the real rate far lower"}, "run_times": ["search over shapes, conformers and spins, with the learned potential OrbMol-v2, 4 runs (2 to 18 atoms): 10 to 139 s each on 4 vCPUs (AMD EPYC, Intel Xeon).", "ωB97X-D3(BJ) relaxations and vibrations, and single points in four functionals, in PySCF, 2 runs (8 to 18 atoms): 1,953 to 3,676 s each on 16 vCPUs (AMD EPYC, Intel Xeon).", "ωB97X-D3(BJ) relaxations and vibrations, and single points in four functionals, in PySCF, 2 runs (2 to 12 atoms): 8 to 291 s each on 4 vCPUs (AMD EPYC).", "search for a reaction's path, with the learned potential OrbMol-v2 (20 atoms): 697 s on 16 vCPUs (AMD EPYC).", "ωB97X-D3(BJ) single points along a path, in PySCF (20 atoms): 1,815 s on 16 vCPUs (AMD EPYC).", "ωB97X-D3(BJ) relaxation of a complex, its vibrations, and single points in four functionals, in PySCF (20 atoms): 2,144 s on 16 vCPUs (AMD EPYC)."]}